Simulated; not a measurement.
{"property": "segregation of a dopant, solute or vacancy to a planar fault", "host": "Cu", "host_structure": "fcc", "fault": "top of the slip by 1/2[1 -1 0] on (1 1 0)", "guest": "Au on a site of Cu", "series": ["Guests on sites of Cu at the top of the slip by 1/2[1 -1 0] on (1 1 0) in fcc Cu"], "definition": "A segregation energy is that of the cell with the guest at a site, less that with it at the reference, 10.8 Å from the fault's middle. A negative one means that the fault binds the guest. The crystal has slipped by 0.50 of the vector, where its energy is highest, so a negative one lowers the barrier to slip.", "method": "r²SCAN, with plane waves and PAW, in a fixed periodic cell of 136 sites, in which the faults lie 22 Å apart and the guest 8.8 Å from its images. The learned potential PET-MAD, which knows no charge, relaxed 15 starts, with the guest or its neighbours pushed off each site. r²SCAN relaxed every atom, from each ideal site, keeping each start's symmetry, with each atomic plane's centre held sideways. The plane waves faded out smoothly about a cutoff of 450 eV, with Gaussian smearing of 0.2 eV, and energies are taken to zero width. It was relaxed on 4×4×1 k-points, and its energy is on 7×7×2. The DFT code's search for lower electronic states ran on each final structure, on the coarser mesh, and included magnetic ones. PBEsol and RPBE repeated the main sites as single points on r²SCAN's structures, at 360 and 360 eV. The structures were scaled by 0.997 for PBEsol and 1.027 for RPBE, which brings the pure host to that functional's own volume. There is no spin–orbit coupling, and no vibration or temperature. Neighbours are listed out to 3.08 Å, or to 1.22 times the nearest one's distance if that is more.", "known_errors": "These segregation energies haven't been checked against measurements. Wider or longer cells, or denser k-meshes, moved the energies of ten substitutional solutes in nonmagnetic elemental metals by 0.005 eV (5%) on average, and at most by 0.02. Larger cells weren't tried in compounds. A search with three times the starts and no symmetry changed one of 13 cases drawn at random, none of them an interstitial, by over 0.01 eV. That was Ni in TiN, by 0.06, which can leave its site in several directions. A metal's expansion is an estimate, corrected by the finer mesh's stress and a guessed stiffness, and can differ by 0.05 Å from its relaxed structure's.", "segregation_energy_on_the_site_nearest_the_fault's_middle_eV": {"r2SCAN": -0.01, "PBEsol": 0.011, "RPBE": 0.004}, "agreement": "A method is within 0.01 of zero, so the sign is unsure. They span 0.021, or 252% of their mean size.", "lowest_site_near_the_fault": {"height_ang": -1.9, "segregation_energy_eV": {"r2SCAN": -0.032, "PBEsol": -0.031, "RPBE": -0.021}}, "sites": [{"height_ang": -0.75, "segregation_energy_eV": {"r2SCAN": -0.01, "PBEsol": 0.011, "RPBE": 0.004}, "r2SCAN": {"without_the_guest": {"neighbours_ang": "2 Cu at 2.328, 1 Cu at 2.465, 4 Cu at 2.476, 2 Cu at 2.528, 2 Cu at 2.932", "bader_charge_e": -0.02}, "neighbours_ang": "2 Cu at 2.442, 4 Cu at 2.586, 1 Cu at 2.611, 2 Cu at 2.619, 2 Cu at 2.899", "move_off_the_site_ang": 0.09, "bader_charge_e": -0.54, "segregation_on_the_coarser_mesh_eV": -0.014}}, {"height_ang": -1.9, "segregation_energy_eV": {"r2SCAN": -0.032, "PBEsol": -0.031, "RPBE": -0.021}, "r2SCAN": {"without_the_guest": {"neighbours_ang": "4 Cu at 2.476, 2 Cu at 2.528, 4 Cu at 2.551, 1 Cu at 2.557, 2 Cu at 2.932", "bader_charge_e": 0.01}, "neighbours_ang": "4 Cu at 2.560, 2 Cu at 2.594, 4 Cu at 2.628, 1 Cu at 2.661, 2 Cu at 2.884", "move_off_the_site_ang": 0.06, "bader_charge_e": -0.57, "segregation_on_the_coarser_mesh_eV": -0.03}}, {"height_ang": -3.21, "segregation_energy_eV": {"r2SCAN": 0.005}, "r2SCAN": {"without_the_guest": {"neighbours_ang": "1 Cu at 2.465, 1 Cu at 2.514, 4 Cu at 2.520, 2 Cu at 2.528, 4 Cu at 2.551", "bader_charge_e": 0.0}, "neighbours_ang": "1 Cu at 2.571, 6 Cu at 2.589, 1 Cu at 2.597, 4 Cu at 2.609", "move_off_the_site_ang": 0.01, "bader_charge_e": -0.58, "segregation_on_the_coarser_mesh_eV": 0.005}}, {"height_ang": -9.52, "segregation_energy_eV": {"r2SCAN": 0.007}, "r2SCAN": {"without_the_guest": {"neighbours_ang": "12 Cu at 2.529", "bader_charge_e": 0.0}, "neighbours_ang": "10 Cu at 2.593, 2 Cu at 2.604", "move_off_the_site_ang": 0.0, "bader_charge_e": -0.58, "segregation_on_the_coarser_mesh_eV": 0.005}}, {"height_ang": 10.78, "role": "the reference", "stands_at_eV": 0.0, "r2SCAN": {"without_the_guest": {"neighbours_ang": "12 Cu at 2.529", "bader_charge_e": 0.0}, "neighbours_ang": "10 Cu at 2.593, 2 Cu at 2.603", "move_off_the_site_ang": 0.0, "bader_charge_e": -0.58}}], "relaxation_volume_at_the_reference_from_the_cell's_pressure_r2SCAN_ang3": 7.0, "clean_fault_r2SCAN": {"energy_mJ_per_m2": 772, "expansion_along_the_normal_ang": 0.07, "volume_for_each_site_ang3": 11.47}, "perfect_crystal_r2SCAN": {"space_group": "Fm-3m (225)", "unstrained_cell_to_which_the_indices_refer": {"a_ang": 3.576, "b_ang": 3.576, "c_ang": 3.576, "alpha": 90.0, "beta": 90.0, "gamma": 90.0}, "bulk_modulus_at_fixed_shape_and_sites_GPa": 162}, "structures_r2SCAN": {"about": "The atoms are those nearest the guest, in Å from it, with z along the fault's normal.", "cell_ang": [[5.057, -7.151, 0.0], [5.057, 7.151, 0.0], [0.0, -1.788, 21.56]], "at_a_height_of_-0.75_ang": ["Au 0.000 0.000 0.000", "Cu 0.000 -1.888 1.548", "Cu 0.000 1.890 1.548", "Cu -1.301 -1.807 -1.313", "Cu 1.301 -1.807 -1.313", "Cu 1.300 1.809 -1.312", "Cu -1.300 1.809 -1.312", "Cu 0.000 0.002 -2.611", "Cu 2.617 0.002 -0.105", "Cu -2.617 0.002 -0.105", "Cu 1.258 0.001 2.612", "Cu -1.258 0.001 2.612", "Cu 2.505 1.790 1.413", "Cu -2.506 -1.786 1.414", "Cu -2.505 1.790 1.413", "Cu 2.506 -1.786 1.414", "Cu 0.000 -3.535 -0.111", "Cu 0.000 3.540 -0.109", "Cu 2.543 0.002 -2.578", "Cu -2.543 0.002 -2.578", "Cu 0.000 -1.800 3.942", "Cu 0.000 1.803 3.942", "Cu 2.528 3.578 -0.089", "Cu -2.528 3.578 -0.089", "Cu 3.807 1.811 -1.262", "Cu -3.807 1.811 -1.262", "Cu 0.000 -3.568 -2.585", "Cu 0.000 3.571 -2.583", "Cu -1.268 -1.785 -3.835", "Cu 1.268 -1.785 -3.835"], "at_the_reference": ["Au 0.000 0.000 0.000", "Cu 2.591 0.000 0.000", "Cu -2.591 0.000 0.000", "Cu 1.295 -1.830 -1.304", "Cu 1.295 1.830 1.304", "Cu -1.295 -1.830 -1.304", "Cu -1.295 1.830 1.304", "Cu 1.294 -1.830 1.305", "Cu 1.294 1.830 -1.305", "Cu -1.294 -1.830 1.305", "Cu -1.294 1.830 -1.305", "Cu 0.000 0.000 -2.603", "Cu 0.000 0.000 2.603", "Cu 0.000 3.575 0.000", "Cu 0.000 -3.575 0.000", "Cu 2.534 0.000 -2.542", "Cu 2.534 0.000 2.542", "Cu -2.534 0.000 -2.542", "Cu -2.534 0.000 2.542", "Cu -2.528 -3.576 0.000", "Cu -2.528 3.576 0.000", "Cu 3.801 -1.796 1.273", "Cu 3.801 1.796 -1.273", "Cu -3.801 -1.796 1.273", "Cu -3.801 1.796 -1.273", "Cu 0.000 -3.581 2.550", "Cu 0.000 3.581 -2.550", "Cu 0.000 3.581 2.550", "Cu 0.000 -3.581 -2.550", "Cu 1.267 -1.791 -3.820"]}, "run_times": ["r²SCAN relaxation of the perfect crystal, in the DFT code (1 atoms): 12 s on 8 vCPUs (AMD EPYC).", "r²SCAN single points of the perfect crystal, in the DFT code (17 atoms): 338 s on 8 vCPUs (AMD EPYC).", "r²SCAN relaxations and single points along a slip, in the DFT code (17 atoms): 1,095 s on 16 vCPUs (AMD EPYC).", "a search of a guest's sites and forms on the learned potential PET-MAD (136 atoms): 47 s on 16 vCPUs (AMD EPYC).", "r²SCAN runs of the wide cell without a guest, in the DFT code, 2 runs (136 atoms): 344 to 1,100 s each on 16 vCPUs (Intel Xeon, Intel Xeon Platinum 8259CL).", "r²SCAN relaxation and single point of a guest at one site, in the DFT code, 5 runs (136 atoms): 851 to 4,951 s each on 16 vCPUs (AMD EPYC, Intel Xeon, Intel Xeon 6975P-C).", "PBEsol search for the perfect crystal's volume, in the DFT code (1 atoms): 4 s on 8 vCPUs (AMD EPYC).", "PBEsol single points on r²SCAN's structures, in the DFT code, 3 runs (136 atoms): 990 to 1,543 s each on 16 vCPUs (Intel Xeon).", "RPBE search for the perfect crystal's volume, in the DFT code (1 atoms): 6 s on 8 vCPUs (AMD EPYC).", "RPBE single points on r²SCAN's structures, in the DFT code, 3 runs (136 atoms): 313 to 1,408 s each on 16 vCPUs (AMD EPYC, Intel Xeon)."]}